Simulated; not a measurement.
{"subject": "Segregation of N to the Σ11 (113)[1-10] symmetric tilt boundary of Ag (fcc)", "series": ["Guests at the Σ11 (113)[1-10] symmetric tilt boundary of Ag (fcc), in which the guest changes", "N at the grain boundaries of Ag (fcc), in which the boundary changes", "N at the Σ11 (113)[1-10] symmetric tilt boundary of fcc metals, in which the host changes"], "method": "Plane-wave PAW r²SCAN, at a cutoff of 510 eV, with no spin–orbit coupling, zero-point energy or entropy. The periodic cell has 110 sites and one guest for every 0.70 nm² of the boundary, 8.7 Å from its images. Its size is fixed, and its second boundary, whose atoms are held, is 13.8 Å away. The learned potential PET-MAD proposed forms at the boundary from 46 starts. r²SCAN relaxed 7 of those forms, mostly the likeliest to be lowest. The perfect crystal, in a cell of 108 sites, was searched likewise. The starts had the guest both on sites and in holes, and an atom that it replaces goes to the perfect crystal. A guest beside a vacancy wasn't tried, and a large one may lie lower there. Relaxations ran to 0.015 eV/Å, looser than the program's default, on 6 k-points with a Gaussian smearing of 0.25 eV. Each energy is a single point on 30 k-points, at a smearing of 0.15 eV, with a search for lower electronic states, extrapolated to no smearing. In those the program solves a few k-points and interpolates to the rest, which isn't its default, and the search's trials take a coarser mesh. The other cells' meshes are about as dense. The other methods are such single points on r²SCAN's lowest structures, scaled to their own volume of Ag: PBEsol (480 eV, lengths × 0.9869) and RPBE (480 eV, lengths × 1.0255). Neighbours are an element's atoms up to 1.25 times as far as its nearest. A segregation energy is a form's energy less that of the guest's lowest form in the perfect crystal, so a negative one means that the boundary binds it. Whether the guest would dissolve or precipitate isn't tested.", "known_errors": "In our tests on 14 cases in metals, twice the area moved the lowest segregation energy by 0.04 eV on average (6% of the mean size, and at most 0.20 eV), and the change in the work of separation by 0.05 eV on average (5% of the mean size, and at most 0.39 eV). Harder searches on other potentials found a form over 0.05 eV lower, in the bulk or at the boundary, in none of 40 random cases, and on the faces in 1 of 40.", "lab_check": "This sort missed its lab check, of segregation energies in metals. Differences between guests' enthalpies in one metal were off by 0.43 eV, or 139% of their measured size. The median of three of our higher-energy boundaries stood for a polycrystal. Ours is the lowest site's energy at 0 K, while a measurement is made hot, and averages over many sites.", "clean_boundary": {"method": "r²SCAN", "crystal": "fcc", "sigma": 11, "disorientation_deg": 50.48, "energy_J_m2": 0.181, "excess_volume_A": 0.16, "work_of_separation_J_m2": 1.95, "roomiest_hole_radius_A": 2.21, "roomiest_hole_radius_in_the_bulk_A": 2.05, "repeat_in_coincidence_cells": 1, "found_by": "A search of 4,305 trials on interatomic potentials, ranked by the learned PET-MAD, varied the grains' slide, the boundary's number of atoms and its repeat, at the crystal's composition. r²SCAN relaxed the lowest candidates, and this is the lowest of those that ended soundly, or the simplest that ties with it."}, "in_the_perfect_crystal": [{"form": "interstitial", "r²SCAN": {"nearest_site_of_the_clean_cell_A": 2.05, "guest_to_neighbours_A": {"Ag": [2.2, 2.2, 2.2, 2.2, 2.2, 2.2]}, "guest_Voronoi_volume_A3": 10.7, "largest_move_of_the_host_A": 0.15, "guest_Bader_charge_e": -1.04}}, {"form": "interstitial", "r²SCAN": {"nearest_site_of_the_clean_cell_A": 1.76, "guest_to_neighbours_A": {"Ag": [2.07, 2.07, 2.07, 2.08]}, "guest_Voronoi_volume_A3": 13.0, "largest_move_of_the_host_A": 0.31, "guest_Bader_charge_e": -0.96, "above_the_lowest_eV": 0.61}}], "at_the_boundary": [{"form": "interstitial, on the plane", "such_places_per_nm2": 7.16, "r²SCAN": {"nearest_site_of_the_clean_cell_A": 2.2, "guest_to_neighbours_A": {"Ag": [2.29, 2.29, 2.29, 2.29, 2.3, 2.3, 2.83]}, "guest_Voronoi_volume_A3": 11.4, "largest_move_of_the_host_A": 0.1, "guest_Bader_charge_e": -1.03, "segregation_energy_eV": -0.36}}, {"form": "interstitial, on the plane", "such_places_per_nm2": 7.16, "r²SCAN": {"nearest_site_of_the_clean_cell_A": 1.95, "guest_to_neighbours_A": {"Ag": [2.16, 2.16, 2.17, 2.17, 2.19]}, "guest_Voronoi_volume_A3": 12.1, "largest_move_of_the_host_A": 0.24, "guest_Bader_charge_e": -1.0, "segregation_energy_eV": -0.13}}, {"form": "interstitial, 1.8 Å from the plane", "such_places_per_nm2": 14.31, "r²SCAN": {"nearest_site_of_the_clean_cell_A": 1.97, "guest_to_neighbours_A": {"Ag": [2.19, 2.19, 2.19, 2.22, 2.22, 2.3]}, "guest_Voronoi_volume_A3": 11.0, "largest_move_of_the_host_A": 0.22, "guest_Bader_charge_e": -1.04, "segregation_energy_eV": 0.03}}, {"form": "interstitial, 3.2 Å from the plane", "such_places_per_nm2": 14.31, "r²SCAN": {"nearest_site_of_the_clean_cell_A": 2.0, "guest_to_neighbours_A": {"Ag": [2.19, 2.2, 2.2, 2.2, 2.21, 2.21]}, "guest_Voronoi_volume_A3": 10.7, "largest_move_of_the_host_A": 0.19, "guest_Bader_charge_e": -1.05, "segregation_energy_eV": 0.12}}, {"form": "interstitial, 0.5 Å from the plane", "such_places_per_nm2": 14.31, "r²SCAN": {"nearest_site_of_the_clean_cell_A": 1.65, "guest_to_neighbours_A": {"Ag": [2.1, 2.1, 2.12, 2.27, 2.31]}, "guest_Voronoi_volume_A3": 12.5, "largest_move_of_the_host_A": 0.45, "guest_Bader_charge_e": -0.99, "segregation_energy_eV": 0.35}}, {"form": "interstitial, 1.3 Å from the plane", "such_places_per_nm2": 14.31, "r²SCAN": {"nearest_site_of_the_clean_cell_A": 1.62, "guest_to_neighbours_A": {"Ag": [2.06, 2.08, 2.12, 2.12]}, "guest_Voronoi_volume_A3": 13.5, "largest_move_of_the_host_A": 0.44, "guest_Bader_charge_e": -0.95, "segregation_energy_eV": 0.46}}], "lowest_form": {"segregation_energy_eV": {"r²SCAN": -0.36, "PBEsol": -0.48, "RPBE": -0.26}, "agreement": "The methods agree on the sign. In r²SCAN, PBEsol and RPBE the boundary binds the guest. They span 0.22 eV, or 46% of the largest."}, "cohesion": {"method": "The cell is parted at the weakest cut that was found for the clean boundary (others may be as weak) by 13 Å of vacuum, with a dipole correction, and relaxed. The change in the work of separation is the guest's energy on the faces less that in its lowest form at the boundary (Rice and Wang's measure), so a positive one strengthens it and a negative one embrittles it. This is ideal brittle parting, with no plasticity, and it matters only as far as the guest gathers there. r²SCAN relaxed 3 of the potential's forms on the faces.", "lab_check": "This sort passed its lab check, of the sign of a guest's effect on cohesion in metals. Most of those measurements are loose, and the size of the change is unchecked.", "with_the_guest_in_its_lowest_form_on_or_just_under_either_face": {"form": "added, in the outermost plane of a face", "r²SCAN": {"guest_to_neighbours_A": {"Ag": [2.14, 2.14, 2.2, 2.2, 2.48]}, "largest_move_of_the_host_A": 0.15, "guest_Bader_charge_e": -0.99, "change_in_work_function_eV": 0.19, "segregation_energy_eV": -0.5}, "change_in_work_of_separation_eV_per_guest": {"r²SCAN": -0.13, "PBEsol": -0.23, "RPBE": -0.19}, "at_this_coverage": {"r²SCAN": {"J_m2": -0.03, "percent_of_the_clean_work": -1.5}}, "agreement": "The methods agree on the sign. In r²SCAN, PBEsol and RPBE it lowers the work of separation of the boundary. They span 0.10 eV, or 43% of the largest."}, "with_the_guest_left_where_that_cut_finds_it": "the same form"}, "structure": {"about": "The lowest form at the boundary, relaxed in r²SCAN, in Å, from the guest outwards. The boundary is normal to z.", "cell": [[7.257, 4.814, 0.0], [-7.257, 4.814, 0.0], [0.0, 0.0, 27.546]], "atoms": "N 0.00 0.00 0.00; Ag 1.51 1.72 -0.02; Ag -1.51 1.72 -0.02; Ag 1.50 -1.02 1.40; Ag -1.50 -1.02 1.40; Ag 1.50 -1.01 -1.43; Ag -1.50 -1.01 -1.43; Ag 0.00 1.23 2.55; Ag 0.00 1.23 -2.58; Ag 0.00 -3.26 -0.01; Ag 2.91 1.22 2.53; Ag -2.91 1.22 2.53; Ag 2.91 1.22 -2.56; Ag -2.91 1.22 -2.56; Ag 0.00 3.83 1.37; Ag 0.00 -1.42 3.82; Ag 0.00 3.83 -1.40; Ag 0.00 -1.42 -3.85; Ag 1.45 -3.61 2.53; Ag -1.45 -3.61 2.53; Ag 1.45 -3.60 -2.55; Ag -1.45 -3.60 -2.55; Ag 4.37 1.61 -0.01; Ag -4.37 1.61 -0.01; Ag 4.36 -0.99 1.37; Ag -4.36 -0.99 1.37; Ag -4.36 -0.99 -1.39; Ag 4.36 -0.99 -1.39; Ag 2.91 -1.42 3.82; Ag -2.91 -1.42 3.82; Ag -2.90 -1.41 -3.84; Ag 2.90 -1.41 -3.84; Ag 1.45 0.78 5.02; Ag -1.46 0.78 5.02; Ag -1.45 0.78 -5.04; Ag 1.45 0.78 -5.04; Ag 1.45 3.39 3.82; Ag -1.45 3.39 3.82; Ag 1.45 3.40 -3.85; Ag -1.45 3.40 -3.85; Ag 0.00 -4.04 5.02; Ag 0.00 -4.03 -5.05; Ag 4.36 0.78 5.03; Ag -4.36 0.78 5.03; Ag 1.45 -1.85 6.28; Ag -1.45 -1.85 6.28; Ag -4.36 0.78 -5.05; Ag 4.36 0.78 -5.05; Ag 1.45 -1.84 -6.31; Ag -1.45 -1.84 -6.31; Ag 0.00 2.97 6.29; Ag 0.00 2.97 -6.32; Ag 0.00 0.35 7.49; Ag 0.00 0.35 -7.52; Ag 4.35 -1.85 6.28; Ag -4.35 -1.85 6.28; Ag -4.35 -1.85 -6.31; Ag 4.35 -1.85 -6.31; Ag 2.90 0.34 7.49; Ag -2.90 0.34 7.49; Ag -2.90 0.35 -7.52; Ag 2.90 0.35 -7.52; Ag 0.00 -2.29 8.75; Ag 0.00 -2.29 -8.78; Ag 1.45 2.53 8.75; Ag -1.45 2.53 8.75; Ag 1.45 2.53 -8.78; Ag -1.45 2.53 -8.78; Ag 5.80 0.34 7.49; Ag -5.81 0.34 7.49; Ag 2.90 -2.29 8.75; Ag -2.90 -2.29 8.75; Ag 5.81 0.34 -7.52; Ag -5.81 0.34 -7.52; Ag 2.90 -2.28 -8.78; Ag -2.90 -2.28 -8.78; Ag 1.45 -0.09 9.95; Ag -1.45 -0.09 9.95; Ag 1.45 -0.09 -9.98; Ag -1.45 -0.09 -9.98; Ag 4.35 -0.09 9.95; Ag -4.35 -0.09 9.95; Ag 4.35 -0.09 -9.97; Ag -4.35 -0.09 -9.97; Ag 0.00 4.73 9.95; Ag 0.00 4.73 -9.98; Ag 0.00 2.10 11.24; Ag 0.00 2.10 -11.27; Ag 1.45 -2.72 11.24; Ag -1.45 -2.72 11.24; Ag 1.45 -2.71 -11.27; Ag -1.45 -2.71 -11.27; Ag 2.90 2.10 11.24; Ag -2.90 2.10 11.24; Ag 2.90 2.10 -11.27; Ag -2.90 2.10 -11.27; Ag 0.00 -0.51 12.39; Ag 0.00 -0.51 -12.42; Ag 2.90 -0.51 12.39; Ag -2.90 -0.51 12.39; Ag 2.90 -0.51 -12.42; Ag -2.90 -0.51 -12.42; Ag 5.81 -0.51 12.39; Ag -5.81 -0.51 12.39; Ag 5.81 -0.51 -12.42; Ag -5.81 -0.51 -12.42; Ag 1.45 1.69 13.76; Ag -1.45 1.69 13.76; Ag 0.00 -3.13 13.76; Ag 4.35 1.69 13.76; Ag -4.35 1.69 13.76"}, "run_times": ["relaxations with the learned potential PET-MAD, which propose the guest's sites, 4 runs (108 to 110 atoms): 95 to 178 s each on 16 vCPUs (AMD EPYC, Intel Xeon).", "r²SCAN relaxation, 13 runs (108 to 111 atoms): 136 to 985 s each on 8 vCPUs (Intel Xeon).", "r²SCAN single point, with a search for lower electronic states, in the DFT code, 4 runs (108 to 110 atoms): 261 to 697 s each on 16 vCPUs (AMD EPYC, Intel Xeon, Intel Xeon 6975P-C).", "PBEsol stresses of the perfect crystal, for its lattice, in the DFT code (1 atoms): 7 s on 16 vCPUs (AMD EPYC).", "PBEsol single point, with a search for lower electronic states, in the DFT code, 6 runs (108 to 111 atoms): 21 to 36 s each on one H100.", "RPBE stresses of the perfect crystal, for its lattice, in the DFT code (1 atoms): 5 s on 16 vCPUs (AMD EPYC).", "RPBE single point, with a search for lower electronic states, in the DFT code, 6 runs (108 to 111 atoms): 15 to 35 s each on one H100.", "r²SCAN single point, with a search for lower electronic states, in the DFT code, 8 runs (110 to 111 atoms): 43 to 70 s each on one H100.", "r²SCAN relaxation, 6 runs (109 to 111 atoms): 12 to 18 s each on one H100."]}